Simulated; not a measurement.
{"property": "nucleation of a metal on a surface: a small cluster, flat against heaped", "metal": "Sn", "atoms": 2, "substrate": "Ru(0001), with a full layer of H in fcc hollows", "series": ["Sn clusters on Ru(0001), with a full layer of H in fcc hollows, by the number of atoms", "Clusters of 2 atoms on Ru(0001), with a full layer of H in fcc hollows, by the metal", "Clusters of 2 Sn atoms, by the substrate"], "slab": "The slab was cut from the bulk crystal, with 4 atomic layers. The lowest 2 are held at the bulk's places. Its cell has 80 atoms.", "method": "Plane-wave PAW DFT, with a dipole correction, a 3×3 k-mesh and 0.15 eV of Gaussian smearing, from which the energies are extrapolated to none. r²SCAN+rVV10 (cutoff 510 eV) chose the structures. RPBE (510 eV) and PBEsol (510 eV) relaxed those again wherever they give a value, with no wider search. All are on r²SCAN+rVV10's lattice. In the DFT code each final energy had a search for lower electronic states with collinear spins, which doesn't try every magnetic order. There is no spin–orbit, zero-point or thermal term, and no vibrations were calculated. The free atom is in each method's lowest state, which needn't be the real atom's.", "search": "The learned potentials PET-MAD-S v1.6.0 and PET-OMat-S v1.0.0 (with D3) and a third one relaxed 406 random, grown and altered starts, some of them as deep as the lone adatom, and any that split or came within 4.3 Å of its periodic image was dropped. r²SCAN+rVV10 at 450 eV on a 2×2 k-mesh shifted off Γ began to relax 21 of their low structures, and went on with 11, of which 7 had the full settings. A potential also chose some of the relaxations' steps, but every structure here ends on DFT's own forces (at most 0.06 eV/Å, or 0.08 in the other relaxed methods). The lone adatom was relaxed from a structure that another search had found.", "definitions": "A cluster is heaped if an atom sits on top of others, or stands over 1.2 Å above one and clearly further from the slab, so an upright one counts. Any other is called flat, and can be tilted, puckered or even three-dimensional. Either may be a saddle. One under which a bond of the slab has parted counts apart, as reacted. Reactions, alloying and defects weren't searched for. But for their difference, the energies are of the lower of flat and heaped, and a positive binding is a gain.", "known_errors": "This method missed our own marks against measurements. In r²SCAN+rVV10, dimers' binding on metals had a median error of 47% (0.09 eV; always guessing the measured median gives 34%), too strong in 6 of 14, with the right sign in 10 of 11 changes over 0.1 eV. Lone atoms' binding, nearly all on metals, had a median error of 26% (0.53 eV; always guessing the measured median gives 15%), too strong in 21 of 26, with the right sign in 48 of 62 changes over 0.1 eV. Whether the flat cluster of six is the lower gave the observed wetting in 50 of 59 pairs, and wrongly said 'wets' in 9 and 'does not wet' in 0, while guessing that metals alone are wetted gets 50. No nitride, silica or passivated face was among these. A search of twice the effort from another seed, on 25 random pairs of this sort, ended over 0.1 eV lower for 8 of 129 structures and as much higher for 1 (by at most 1.2 eV, or 11% of that one's binding against free atoms). It found 6 forms that the first hadn't, and missed 3. With a denser mesh (and a metal one layer thicker) or a wider sheet, the binding per atom of 12 clusters of four against free atoms moved by at most 0.09 eV (2%). Heaped less flat moved by at most 0.11 eV (10% of its mean size), but for one case whose new search missed the lowest heap, by 2.0 eV.", "doubts": ["Some of these results are doubtful; see the notes after them."], "energies_eV": {"heaped less flat, for the whole cluster (positive if flat is lower)": {"r²SCAN+rVV10": 2.54, "RPBE": 2.01, "PBEsol": 2.7}, "binding per atom, against lone adatoms": {"r²SCAN+rVV10": 0.05, "RPBE": 0.02, "PBEsol": 0.06}, "binding of the last atom, against a lone adatom": {"r²SCAN+rVV10": 0.09, "RPBE": 0.04, "PBEsol": 0.12}, "binding per atom, against free atoms": {"r²SCAN+rVV10": 3.64, "RPBE": 2.81, "PBEsol": 3.84}}, "agreement_on_the_sign": {"heaped less flat, for the whole cluster (positive if flat is lower)": "all 3 methods agree", "binding per atom, against lone adatoms": "too close to tell, as a value is within 0.04 eV of zero"}, "changes_of_form": ["Of the heaped structures that r²SCAN+rVV10 followed, 5 became flat. So the one that is given may be barely stable, or a saddle."], "reacted_over_the_lowest_intact_in_r²SCAN+rVV10_eV": 0.27, "structures_in_r²SCAN+rVV10": {"surface_cell_ang": [[10.79, 0.0], [-5.39, 9.34]], "flat": {"shape": "a line", "raised_atoms": 0, "distances_between_neighbours_ang": [3.05], "each_atom's_nearest_in_the_slab_ang": ["Ru 2.69, Ru 2.72, Ru 2.81, H 2.85, H 2.86, H 2.94", "Ru 2.69, Ru 2.72, Ru 2.81, H 2.85, H 2.86, H 2.94"], "heights_over_the_clean_slab's_highest_atom_but_H_ang": [2.33, 2.33], "largest_move_of_a_slab_atom_but_H_ang": 0.13, "bader_charge_e": 0.89, "atoms'_Hirshfeld_moments_muB": [0.0, 0.0], "moment_of_the_cell_muB": 0.0, "work_function_eV": 4.71, "binding_within_the_cluster_lifted_off_and_frozen_eV": 2.3, "binding_of_that_frozen_cluster_to_the_slab_eV": 4.98, "distance_to_its_periodic_image_ang": 7.7, "atoms_from_its_middle_ang": ["Sn -0.76 -1.32 0.00", "Sn 0.76 1.32 0.00"], "nearest_slab_atoms_ang": ["Ru -0.62 -2.78 -2.25", "Ru 2.10 1.93 -2.25", "Ru -0.66 1.96 -2.23", "Ru -2.03 -0.40 -2.23", "Ru 0.74 -0.43 -2.20", "H 2.11 3.48 -1.28", "H -1.96 -3.56 -1.28", "H -0.67 3.46 -1.24", "H -3.33 -1.15 -1.24", "H 3.42 1.18 -1.26", "H 0.69 -3.55 -1.26", "H -1.99 1.15 -1.23", "H 2.05 -1.18 -1.24", "H 0.70 1.14 -3.21", "H -0.64 -1.18 -3.21"]}, "heaped": {"shape": "a line", "raised_atoms": 1, "distances_between_neighbours_ang": [2.75], "each_atom's_nearest_in_the_slab_ang": ["H 4.42", "H 2.18, H 2.18, H 2.18, Ru 2.80, Ru 2.80, Ru 2.80"], "heights_over_the_clean_slab's_highest_atom_but_H_ang": [5.11, 2.36], "largest_move_of_a_slab_atom_but_H_ang": 0.05, "bader_charge_e": 0.56, "atoms'_Hirshfeld_moments_muB": [1.2, 0.2], "moment_of_the_cell_muB": 1.0, "work_function_eV": 4.44, "binding_within_the_cluster_lifted_off_and_frozen_eV": 2.56, "binding_of_that_frozen_cluster_to_the_slab_eV": 2.18, "distance_to_its_periodic_image_ang": 10.8, "atoms_from_its_middle_ang": ["Sn 0.00 -0.02 1.37", "Sn 0.00 0.02 -1.37"], "nearest_slab_atoms_ang": ["H -1.48 0.88 -2.72", "H 1.48 0.88 -2.72", "H 0.00 -1.69 -2.72", "Ru 0.00 1.60 -3.68", "Ru 1.37 -0.77 -3.68", "Ru -1.36 -0.77 -3.68", "H 0.00 3.13 -2.68", "H 2.69 -1.53 -2.68", "H -2.69 -1.53 -2.68"]}, "reacted": {"shape": "a line", "distances_between_neighbours_ang": [3.18], "each_atom's_nearest_in_the_slab_ang": ["H 2.26, H 2.28, H 2.37", "H 2.25, Ru 2.66, Ru 2.80, Ru 2.93"], "heights_over_the_clean_slab's_highest_atom_but_H_ang": [2.39, 2.33], "slab_bonds_parted": {"H–Ru": 1}, "largest_move_of_a_slab_atom_but_H_ang": 0.09, "bader_charge_e": 1.02, "atoms'_Hirshfeld_moments_muB": [0.0, 0.0], "moment_of_the_cell_muB": 0.0, "work_function_eV": 4.62, "distance_to_its_periodic_image_ang": 8.1, "atoms_from_its_middle_ang": ["Sn 1.43 0.71 0.03", "Sn -1.43 -0.71 -0.03"], "nearest_slab_atoms_ang": ["H 0.19 -1.46 -1.41", "H 2.98 1.62 -1.33", "H 0.18 2.22 -1.14", "H 2.30 -1.17 -1.12", "Ru -2.51 0.00 -2.36", "H -3.86 -0.75 -1.34", "Ru -1.18 -2.35 -2.28", "Ru 0.16 0.02 -2.38", "H -2.53 1.53 -1.32", "Ru 2.88 -0.02 -2.27", "Ru 1.51 2.33 -2.27", "H -2.49 -3.13 -1.29", "H 0.15 -3.27 -1.31"]}}, "lone_adatom": {"binding_against_the_free_atom_eV": {"r²SCAN+rVV10": 3.59, "RPBE": 2.79, "PBEsol": 3.78}, "in_r²SCAN+rVV10": {"each_atom's_nearest_in_the_slab_ang": ["Ru 2.72, Ru 2.72, Ru 2.72, H 2.94, H 2.94, H 2.94"], "heights_over_the_clean_slab's_highest_atom_but_H_ang": [2.28], "largest_move_of_a_slab_atom_but_H_ang": 0.08, "bader_charge_e": 0.54, "atoms'_Hirshfeld_moments_muB": [0.0], "moment_of_the_cell_muB": 0.0, "work_function_eV": 4.82}}, "free_atom's_unpaired_electrons": {"r²SCAN+rVV10": 2.0, "RPBE": 2.0, "PBEsol": 2.0}, "clean_slab_in_r²SCAN+rVV10": {"work_function_eV": 5.06}, "notes_on_the_results": {"doubts": ["The lone adatom has pushed an H beneath the metal's top layer. So a binding against lone adatoms counts that gain for every one of them, and doesn't say how atoms bind when they meet on the intact surface.", "The program questioned the state or energy of the free atom in PBEsol (fractionally_occupied_shell)."]}, "run_times": ["relaxations with a learned potential, and not DFT, 4 runs (81 to 82 atoms): 1 to 5 s each on one shared H100.", "search for a cluster's structures on the learned potential PET-MAD-S v1.6.0, 2 runs (81 to 82 atoms): 93 to 250 s each on 8 vCPUs (Intel Xeon).", "search for a cluster's structures on the learned potential PET-OMat-S v1.0.0, 2 runs (81 to 82 atoms): 114 to 158 s each on 8 vCPUs (AMD EPYC, Intel Xeon).", "r²SCAN+rVV10 points of a first look at a cluster, in the DFT code, 13 runs (81 to 82 atoms): 78 to 303 s each on 8 vCPUs (AMD EPYC, AMD EPYC 9755, Intel Xeon).", "r²SCAN+rVV10 points of a first look at a cluster (first steps chosen on PET-MAD-S v1.6.0, corrected to them), in the DFT code, 4 runs (81 to 82 atoms): 91 to 279 s each on 8 vCPUs (AMD EPYC 9755, Intel Xeon).", "r²SCAN+rVV10 points of a first look at a cluster (first steps chosen on PET-OMat-S v1.0.0, corrected to them), in the DFT code, 11 runs (81 to 82 atoms): 75 to 397 s each on 8 vCPUs (AMD EPYC, AMD EPYC 9755, Intel Xeon).", "r²SCAN+rVV10 points that relax a cluster (first steps chosen on PET-OMat-S v1.0.0, corrected to them), in the DFT code, 5 runs (82 atoms): 86 to 2,312 s each on 8 vCPUs (AMD EPYC, Intel Xeon).", "r²SCAN+rVV10 points that relax a cluster, with the search for lower states, in the DFT code, 8 runs (81 to 82 atoms): 949 to 2,847 s each on 16 vCPUs (AMD EPYC, Intel Xeon).", "r²SCAN+rVV10 points that relax a cluster, with the search for lower states (first steps chosen on PET-OMat-S v1.0.0, corrected to them), in the DFT code, 2 runs (82 atoms): 646 to 2,209 s each on 16 vCPUs (AMD EPYC, Intel Xeon).", "search for a cluster's structures at the lone adatom's depth, on the learned potential PET-MAD-S v1.6.0 (82 atoms): 122 s on 16 vCPUs (AMD EPYC).", "search for a cluster's structures at the lone adatom's depth, on the learned potential PET-OMat-S v1.0.0 (82 atoms): 38 s on 16 vCPUs (Intel Xeon).", "r²SCAN+rVV10 points of a first look at a cluster (first steps chosen on PET-MAD-S v1.6.0, corrected to them), in the DFT code, 2 runs (82 atoms): 21 s each on one H100.", "r²SCAN+rVV10 points of a first look at a cluster (first steps chosen on PET-OMat-S v1.0.0, corrected to them), in the DFT code, 3 runs (82 atoms): 16 to 20 s each on one H100.", "r²SCAN+rVV10 points that relax a cluster, with the search for lower states (first steps chosen on PET-MAD-S v1.6.0, corrected to them), in the DFT code (82 atoms): 52 s on one H100.", "r²SCAN+rVV10 points that relax a cluster, with the search for lower states (first steps chosen on PET-OMat-S v1.0.0, corrected to them), in the DFT code (82 atoms): 58 s on one H100.", "RPBE points that relax a cluster, with the search for lower states (first steps chosen on PET-MAD-S v1.6.0, corrected to them), in the DFT code (82 atoms): 39 s on one H100.", "PBEsol points that relax a cluster, with the search for lower states (first steps chosen on PET-MAD-S v1.6.0, corrected to them), in the DFT code (82 atoms): 36 s on one H100.", "r²SCAN+rVV10 single points of a cluster lifted off its slab, with the search for lower states, in the DFT code (2 atoms): 10 s on one H100.", "RPBE points that relax a cluster, with the search for lower states, in the DFT code, 3 runs (81 to 82 atoms): 687 to 1,308 s each on 16 vCPUs (Intel Xeon).", "PBEsol points that relax a cluster, with the search for lower states, in the DFT code, 3 runs (81 to 82 atoms): 332 to 366 s each on 16 vCPUs (AMD EPYC, Intel Xeon).", "r²SCAN+rVV10 single points of a cluster lifted off its slab, with the search for lower states, in the DFT code (2 atoms): 151 s on 8 vCPUs (Intel Xeon).", "r²SCAN+rVV10 relaxation of a clean slab (80 atoms): 507 s on 16 vCPUs (AMD EPYC).", "test of whether clusters break a slab's bonds, on the learned potential PET-MAD-S v1.6.0 (84 atoms): 74 s on 4 vCPUs (Intel Xeon).", "test of whether clusters break a slab's bonds, on the learned potential PET-OMat-S v1.0.0 (84 atoms): 46 s on 4 vCPUs (Intel Xeon).", "drawing of a cluster's random starts, 14 runs (81 to 86 atoms): 2 to 4 s each on 4 vCPUs (Intel Xeon).", "RPBE relaxation of a clean slab, 2 runs (80 atoms): 26 to 483 s each on 16 vCPUs (AMD EPYC).", "PBEsol relaxation of a clean slab, 2 runs (80 atoms): 29 to 568 s each on 16 vCPUs (AMD EPYC).", "r²SCAN+rVV10 points that relax a cluster, with the search for lower states, in the DFT code (81 atoms): 39 s on one H100.", "RPBE points that relax a cluster, with the search for lower states, in the DFT code (81 atoms): 28 s on one H100.", "PBEsol points that relax a cluster, with the search for lower states, in the DFT code (81 atoms): 28 s on one H100.", "r²SCAN+rVV10 single point of a clean slab, with the search for lower states, in the DFT code (80 atoms): 492 s on 16 vCPUs (AMD EPYC).", "r²SCAN+rVV10 states of a free atom in the DFT code (1 atoms): 259 s on 8 vCPUs (AMD EPYC).", "RPBE single point of a clean slab, with the search for lower states, in the DFT code (80 atoms): 256 s on 16 vCPUs (AMD EPYC).", "RPBE states of a free atom in the DFT code (1 atoms): 86 s on 8 vCPUs (AMD EPYC).", "PBEsol single point of a clean slab, with the search for lower states, in the DFT code (80 atoms): 253 s on 16 vCPUs (AMD EPYC).", "PBEsol states of a free atom in the DFT code (1 atoms): 78 s on 8 vCPUs (AMD EPYC)."]}